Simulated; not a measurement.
{"series": "Wet etching by OH⁻ with N(CH₃)₄⁺, with 3 further water molecules: M–H with three M′H₃ groups", "what_changes": "the elements M and M′", "about": "These values are gathered from the members' own records, and the series may have further members that aren't given here. A pair of members is compared in the methods that have both. The methods disagree on it if two put it in opposite orders, each by more than any stated margin, and it's otherwise too close to tell if one is within that margin. Signs are counted likewise. A percentage is null where the mean size is within the margin. Agreement between methods doesn't show that they're right.", "quantities": [{"quantity": "the free-energy barrier at 25 °C, in kJ/mol, as the largest rise from the separate reactants, their complex or an intermediate", "methods_and_checks": ["Each cluster is a free molecule, whose name gives the bond that breaks after a dash, or as atoms 1 and 2 of its SMILES, and one step's rate isn't a film's etch rate. The functionals' values are def2-TZVPD single points by PySCF 2.15.1, in SMD water unless another continuum is named, on B3LYP-D4's structures, which a learned potential proposed, and with B3LYP-D4's vibrations. Any CCSD(T) is Psi4 1.11's DLPNO, with MP2's correction to the basis limit and ωB97M-V's solvation. The separate reactants are the cluster alone, and the etchant with its waters, each at 1 mol/L but for water, which is pure. Every method's barrier is along the path whose top is the lowest found by ωB97M-V, though it may start from a minimum beside that path, and every method's highest free energy is on that same path, which needn't be the lowest by the other methods. These calculations missed their check against measurements. ωB97M-V's barriers are 13 kJ/mol (17%) off on average for molecules in water, and order 49 of 53 clearly different pairs rightly, but its differences are about as far off as the measured ones are large. Against films' etch rates it's 27 kJ/mol (30%) off for Si, Ge and their compounds, and 44 (54%) too low for metals' oxides. It orders only 24 of 35 clear pairs of films rightly, and wrongly makes nitride faster than silica in dilute HF, and Ge slower than Si in H₂O₂.", "Water's own path also runs in such a bath, so a barrier above water's doesn't mean that this etchant slows the step.", "The etchant's parts start together, and the cost of bringing them together from a dilute bath is left out."], "members": [{"member": "Si(SiH₃)₃–H", "note": "Associative. Its zero leaves out the coming together of C₄H₁₂N⁺ and OH⁻ from a dilute bath, whose free energy is +6 kJ/mol by ωB97M-V at 1 mol/L, from three waters round each.", "ωB97M-V": 74.9, "PBE0-D3(BJ)": 72.1, "r²SCAN-D4": 69.2, "LC-ωPBE-D3(BJ)": 80.4, "ωB97M-V in C-PCM": 68.4}, {"member": "Si(GeH₃)₃–H", "note": "Associative. Its zero leaves out the coming together of C₄H₁₂N⁺ and OH⁻ from a dilute bath, whose free energy is +6 kJ/mol by ωB97M-V at 1 mol/L, from three waters round each.", "ωB97M-V": 81.4, "PBE0-D3(BJ)": 76.9, "r²SCAN-D4": 74.5, "LC-ωPBE-D3(BJ)": 81.0, "ωB97M-V in C-PCM": 85.5}, {"member": "Ge(SiH₃)₃–H", "note": "Direct. Its zero leaves out the coming together of C₄H₁₂N⁺ and OH⁻ from a dilute bath, whose free energy is +6 kJ/mol by ωB97M-V at 1 mol/L, from three waters round each. Its record lists a doubt.", "ωB97M-V": 117.5, "PBE0-D3(BJ)": 121.8, "r²SCAN-D4": 120.5, "LC-ωPBE-D3(BJ)": 126.5, "ωB97M-V in C-PCM": 120.3}, {"member": "Ge(GeH₃)₃–H", "note": "Direct. Its zero leaves out the coming together of C₄H₁₂N⁺ and OH⁻ from a dilute bath, whose free energy is +6 kJ/mol by ωB97M-V at 1 mol/L, from three waters round each.", "ωB97M-V": 113.8, "PBE0-D3(BJ)": 112.4, "r²SCAN-D4": 114.9, "LC-ωPBE-D3(BJ)": 117.3, "ωB97M-V in C-PCM": 120.5}], "agreement": {"margin": 4.0, "all methods": {"on_each_member's_sign": {"agree": 4, "disagree": 0}, "on_each_pair's_order": {"agree": 4, "disagree": 0, "too_close_to_tell": 2}}, "PBE0-D3(BJ) against ωB97M-V": {"on_each_member's_sign": {"agree": 4, "disagree": 0}, "on_each_pair's_order": {"agree": 5, "disagree": 0, "too_close_to_tell": 1}, "mean_difference": -1.1, "mean_absolute_difference_as_percent_of_the_mean_size": 3.4, "mean_absolute_difference_in_changes_between_members_as_percent_of_their_mean_size": 17.4}, "r²SCAN-D4 against ωB97M-V": {"on_each_member's_sign": {"agree": 4, "disagree": 0}, "on_each_pair's_order": {"agree": 5, "disagree": 0, "too_close_to_tell": 1}, "mean_difference": -2.12, "mean_absolute_difference_as_percent_of_the_mean_size": 4.3, "mean_absolute_difference_in_changes_between_members_as_percent_of_their_mean_size": 22.8}, "LC-ωPBE-D3(BJ) against ωB97M-V": {"on_each_member's_sign": {"agree": 4, "disagree": 0}, "on_each_pair's_order": {"agree": 4, "disagree": 0, "too_close_to_tell": 2}, "mean_difference": 4.4, "mean_absolute_difference_as_percent_of_the_mean_size": 4.7, "mean_absolute_difference_in_changes_between_members_as_percent_of_their_mean_size": 18.9}, "ωB97M-V in C-PCM against ωB97M-V": {"on_each_member's_sign": {"agree": 4, "disagree": 0}, "on_each_pair's_order": {"agree": 5, "disagree": 0, "too_close_to_tell": 1}, "mean_difference": 1.77, "mean_absolute_difference_as_percent_of_the_mean_size": 5.2, "mean_absolute_difference_in_changes_between_members_as_percent_of_their_mean_size": 25.5}}}, {"quantity": "the path's highest free energy above the separate reactants at 25 °C, in kJ/mol", "methods_and_checks": ["Each cluster is a free molecule, whose name gives the bond that breaks after a dash, or as atoms 1 and 2 of its SMILES, and one step's rate isn't a film's etch rate. The functionals' values are def2-TZVPD single points by PySCF 2.15.1, in SMD water unless another continuum is named, on B3LYP-D4's structures, which a learned potential proposed, and with B3LYP-D4's vibrations. Any CCSD(T) is Psi4 1.11's DLPNO, with MP2's correction to the basis limit and ωB97M-V's solvation. The separate reactants are the cluster alone, and the etchant with its waters, each at 1 mol/L but for water, which is pure. Every method's barrier is along the path whose top is the lowest found by ωB97M-V, though it may start from a minimum beside that path, and every method's highest free energy is on that same path, which needn't be the lowest by the other methods. These calculations missed their check against measurements. ωB97M-V's barriers are 13 kJ/mol (17%) off on average for molecules in water, and order 49 of 53 clearly different pairs rightly, but its differences are about as far off as the measured ones are large. Against films' etch rates it's 27 kJ/mol (30%) off for Si, Ge and their compounds, and 44 (54%) too low for metals' oxides. It orders only 24 of 35 clear pairs of films rightly, and wrongly makes nitride faster than silica in dilute HF, and Ge slower than Si in H₂O₂.", "Water's own path also runs in such a bath, so a barrier above water's doesn't mean that this etchant slows the step.", "The etchant's parts start together, and the cost of bringing them together from a dilute bath is left out."], "members": [{"member": "Si(SiH₃)₃–H", "ωB97M-V": 74.9, "PBE0-D3(BJ)": 72.1, "r²SCAN-D4": 69.2, "LC-ωPBE-D3(BJ)": 80.4, "ωB97M-V in C-PCM": 68.4}, {"member": "Si(GeH₃)₃–H", "ωB97M-V": 81.4, "PBE0-D3(BJ)": 76.9, "r²SCAN-D4": 74.5, "LC-ωPBE-D3(BJ)": 81.0, "ωB97M-V in C-PCM": 85.5}, {"member": "Ge(SiH₃)₃–H", "ωB97M-V": 117.5, "PBE0-D3(BJ)": 121.8, "r²SCAN-D4": 120.5, "LC-ωPBE-D3(BJ)": 126.5, "ωB97M-V in C-PCM": 120.3}, {"member": "Ge(GeH₃)₃–H", "ωB97M-V": 113.8, "PBE0-D3(BJ)": 112.4, "r²SCAN-D4": 114.9, "LC-ωPBE-D3(BJ)": 117.3, "ωB97M-V in C-PCM": 120.5}], "agreement": {"margin": 4.0, "all methods": {"on_each_member's_sign": {"agree": 4, "disagree": 0}, "on_each_pair's_order": {"agree": 4, "disagree": 0, "too_close_to_tell": 2}}, "PBE0-D3(BJ) against ωB97M-V": {"on_each_member's_sign": {"agree": 4, "disagree": 0}, "on_each_pair's_order": {"agree": 5, "disagree": 0, "too_close_to_tell": 1}, "mean_difference": -1.1, "mean_absolute_difference_as_percent_of_the_mean_size": 3.4, "mean_absolute_difference_in_changes_between_members_as_percent_of_their_mean_size": 17.4}, "r²SCAN-D4 against ωB97M-V": {"on_each_member's_sign": {"agree": 4, "disagree": 0}, "on_each_pair's_order": {"agree": 5, "disagree": 0, "too_close_to_tell": 1}, "mean_difference": -2.12, "mean_absolute_difference_as_percent_of_the_mean_size": 4.3, "mean_absolute_difference_in_changes_between_members_as_percent_of_their_mean_size": 22.8}, "LC-ωPBE-D3(BJ) against ωB97M-V": {"on_each_member's_sign": {"agree": 4, "disagree": 0}, "on_each_pair's_order": {"agree": 4, "disagree": 0, "too_close_to_tell": 2}, "mean_difference": 4.4, "mean_absolute_difference_as_percent_of_the_mean_size": 4.7, "mean_absolute_difference_in_changes_between_members_as_percent_of_their_mean_size": 18.9}, "ωB97M-V in C-PCM against ωB97M-V": {"on_each_member's_sign": {"agree": 4, "disagree": 0}, "on_each_pair's_order": {"agree": 5, "disagree": 0, "too_close_to_tell": 1}, "mean_difference": 1.77, "mean_absolute_difference_as_percent_of_the_mean_size": 5.2, "mean_absolute_difference_in_changes_between_members_as_percent_of_their_mean_size": 25.5}}}]}